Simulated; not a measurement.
{"material": "Pmmm KAuO₂(010) on Pbcm CaNb₂O₄(100)", "family": "junctions of semiconductors and insulators", "design": {"substrate": "CaNb2O4", "film": "KAuO2", "fit": 1}, "method": "One abrupt interface between two stoichiometric slabs in vacuum, at 0 K, with the film strained to the substrate. Indices are on the axes of each space group's standard setting. Each crystal was relaxed beforehand in r²SCAN+rVV10 in VASP. The learned potential PET-MAD ranked its faces and endings, and with D3 chose the arrangement, and but for magnetic metals and some other magnets set the film's thinning and inner displacements and each slab's far face, which DFT holds as they are. r²SCAN+rVV10 in our DFT code (PAW, 480 eV, dipole correction) relaxed up to 6 Å on each side of the interface, and the same atoms of each slab alone, for up to three pairs of endings. The values are those of the pair with the highest work of separation less the cost of its two cuts, which is the potential's less what the bare slabs gain in DFT. Band edges are those of the unstrained bulk crystals in HSE06, plus any spin–orbit shift from r²SCAN in VASP, lined up by the atoms' potentials in each slab's middle, and followed to the interface along any field there.", "check_against_measurements": {"summary": "The valence offsets were compared with published measurements on 103 pairs, whatever face was measured, and the conduction offsets on 40, many of them derived from measured gaps. They were 0.91 and 0.93 eV off (root mean square). Half of the valence offsets were within 0.38 eV, but 19 missed by over 1 eV, and the worst by 3.9 eV. Sorted afterwards, those with a face that is said to be made neutral by a partly filled plane, or with a warning of a field, did no better than predicting no change, and those with a gap of over 6 eV were about 1.2 eV off. The work and the dipole are unchecked. About a fifth of the library was added after this comparison: most of its magnets, ordered alloys and semimetals, every crystal of over 24 atoms, and those with Pr, Nd or a noble gas.", "properties": {"valence offset": {"bar": "missed, with a mean error in a change of 0.92 eV, against a bar of 0.35 and 1.76 for predicting no change", "least_change_taken_as_resolved": "0.95 eV"}, "conduction offset": {"bar": "missed, with a mean error in a change of 0.70 eV, against a bar of 0.35 and 1.42 for predicting no change", "least_change_taken_as_resolved": "0.95 eV"}}}, "warnings": ["Only those faces of CaNb₂O₄ that have small cells were tried, so it may have one of lower energy.", "Nothing tests how far the two crystals would react in time, or whether this interface could be grown. Other faces, endings or oxygen contents can give very different values."], "caution": "Some of these results are doubtful; see the notes after them.", "substrate": {"formula": "CaNb2O4", "space_group": "Pbcm", "lattice_lengths_A": [5.048, 11.88, 5.831], "face": "(100)", "cells_in_the_ending": 1, "outer_planes_before_relaxing": "Nb₂, O₄ at 0.8 Å, Ca₂Nb₂ at 2.4 Å (the cut goes through a plane of O₈, and leaves it partly filled, with O₄)", "on_the_relaxed_bare_face": "each element's outermost atom lies at a depth of 0.0 Å for Nb, 0.7 Å for O and 2.3 Å for Ca", "hse06_gap_eV": 2.09, "r2scan_rvv10_gap_without_spin_orbit_coupling_eV": 1.5, "spin_orbit_coupling_included": true, "bare_ionisation_energy_eV": 4.18, "bare_electron_affinity_eV": 2.08}, "film": {"formula": "KAuO2", "space_group": "Pmmm", "lattice_lengths_A": [3.025, 3.519, 5.806], "face": "(010)", "cells_in_the_ending": 2, "outer_planes_before_relaxing": "K, Au₂O₄ at 1.8 Å", "on_the_relaxed_bare_face": "each element's outermost atom lies at a depth of 0.0 Å for K, 1.5 Å for Au and 1.5 Å for O", "note": "The lattice lengths are the unstrained crystal's, and the bare levels the strained film's.", "hse06_gap_eV": 2.9, "r2scan_rvv10_gap_without_spin_orbit_coupling_eV": 1.52, "spin_orbit_coupling_included": true, "bare_ionisation_energy_eV": 3.82, "bare_electron_affinity_eV": 0.92}, "fit": "4 cells of KAuO₂(010) on 1 of CaNb₂O₄(100), with [001] along [001], in 69.3 Å² and 252 atoms; the film is strained by +0.4% and −1.8% in the plane and +0.4% along its normal", "values": {"valence_offset_eV": -1.54, "conduction_offset_eV": -0.73, "work_of_separation_J_per_m2": 1.68, "shortest_distance_across_A": 2.0, "interface_dipole_eV": -1.9, "alignment": "staggered (type II), with the lower conduction edge in KAuO₂ and the higher valence edge in CaNb₂O₄"}, "standard_errors": {}, "definitions": {"valence_offset_eV": "The film's valence edge less the substrate's.", "conduction_offset_eV": "The film's conduction edge less the substrate's.", "work_of_separation_J_per_m2": "The energy to part the interface into two relaxed slabs, with the film still strained.", "shortest_distance_across_A": "The shortest distance between an atom of the substrate and one of the film.", "interface_dipole_eV": "How far joining raises the film's levels against the substrate's, from where a common vacuum level puts them."}, "search": ["the learned potential PET-MAD, with D3's dispersion, relaxed 32 placings of 2 pairs of endings, and has a work of separation of 1.91 J/m² for this one", "CaNb₂O₄ ends, before relaxing and in one cell of its face, in Nb₂, O₄ at 0.8 Å, Ca₂Nb₂ at 2.4 Å (the cut goes through a plane of O₈, and leaves it partly filled, with O₄)", "KAuO₂(010) is made neutral by a partly filled outer plane, and ends, before relaxing and in 2 cells of its face, in K, Au₂O₄ at 1.8 Å"], "other_endings": ["in the same DFT with CaNb₂O₄ ending in Nb₂, O₄ at 0.8 Å, Ca₂ at 1.8 Å, Nb₂ at 2.5 Å (the cut goes through a plane of O₈, and leaves it partly filled, with O₄), which ranks 0.14 J/m² behind: valence offset −1.37 eV, conduction offset −0.56 eV, dipole −0.86 eV and work of separation 1.76 J/m², with a bare ionisation energy of 3.31 eV for CaNb₂O₄ and O–Nb nearest across (its joined cell's furthest atom, of Ca, moved 1.38 Å; less sure, for a field in a slab, next to no gap in the joined cell, states deep in a bare slab's gap and a rearranged joined cell)"], "bonding": "shortest distance across 2.00 Å (O–Nb, the film's atom first); contacts within 1.17 times their covalent radii and 0.7 Å of both atoms' shortest: O–Nb 5.8 per nm² at 2.00–2.03 Å, K–O 2.9 per nm² at 2.54–2.61 Å, K–Ca 1.4 per nm² at 3.15 Å", "structure": {"cell_A": [[5.831, 0.0, 0.0], [0.0, 11.88, 0.0], [0.0, 0.0, 64.8]], "symbols": "Nb Nb O O O O Ca Ca Nb Nb O O O O O O O O Nb Nb Ca Ca Nb Nb O O O O O O O O Nb Nb Ca Ca Nb Nb O O O O O O O O Nb Nb Ca Ca Nb Nb O O O O O O O O Nb Nb Ca Ca Nb Nb O O O O O O O O Nb Nb Ca Ca Nb Nb O O O O O O O O Nb Nb Ca Ca Nb Nb O O O O O O O O Nb Nb Ca Ca Nb Nb O O O O O O O O Nb Nb Ca Ca Nb Nb O O O O O O O O Nb Nb Ca Ca O O O O Nb Nb K Au O O Au O O K K Au O O Au O O K K Au O O Au O O K K Au O O Au O O K K Au O O Au O O K K Au O O Au O O K K Au O O Au O O K K Au O O Au O O K K Au O O Au O O K K Au O O Au O O K K Au O O Au O O K K Au O O Au O O K K Au O O Au O O K K Au O O Au O O K", "substrate_atoms": 140, "positions_from_the_learned_potential_A": [[0.0, 8.91, 6.76], [2.92, 8.91, 6.76], [4.37, 7.62, 7.4], [1.46, 10.2, 7.4], [4.37, 10.25, 7.42], [1.46, 7.57, 7.42], [4.37, 0.11, 9.08], [1.46, 5.83, 9.07], [4.37, 8.88, 9.14], [1.46, 8.94, 9.14], [2.9, 1.63, 9.98], [0.01, 1.63, 9.98], [2.92, 4.32, 9.98], [5.82, 4.31, 9.98], [2.94, 10.24, 9.97], [5.81, 10.24, 9.97], [2.89, 7.58, 9.96], [0.02, 7.58, 9.96], [1.46, 3.02, 10.75], [4.37, 2.92, 10.75], [1.46, 11.85, 10.91], [4.37, 5.97, 10.91], [5.83, 8.91, 11.68], [2.91, 8.91, 11.68], [1.46, 1.71, 12.4], [4.37, 4.23, 12.4], [1.46, 4.27, 12.41], [4.38, 1.67, 12.41], [4.37, 7.6, 12.5], [1.46, 10.22, 12.5], [4.37, 10.18, 12.52], [1.46, 7.64, 12.51], [0.0, 2.97, 13.24], [2.92, 2.97, 13.24], [4.37, 0.04, 14.01], [1.46, 5.9, 14.01], [4.37, 8.87, 14.18], [1.46, 8.95, 14.18], [2.89, 1.64, 14.94], [0.03, 1.64, 14.94], [2.94, 4.3, 14.94], [5.8, 4.3, 14.94], [2.94, 10.24, 15.02], [5.8, 10.24, 15.02], [2.89, 7.58, 15.02], [0.03, 7.58, 15.02], [1.46, 3.01, 15.78], [4.37, 2.93, 15.78], [1.46, 11.84, 15.95], [4.37, 5.98, 15.95], [0.0, 8.91, 16.72], [2.92, 8.91, 16.72], [1.46, 1.7, 17.44], [4.37, 4.24, 17.44], [1.46, 4.28, 17.47], [4.37, 1.66, 17.47], [4.37, 7.6, 17.54], [1.46, 10.22, 17.54], [4.37, 10.18, 17.57], [1.46, 7.64, 17.57], [0.0, 2.97, 18.29], [2.92, 2.97, 18.29], [4.37, 0.04, 19.06], [1.46, 5.9, 19.06], [4.37, 8.87, 19.23], [1.46, 8.95, 19.23], [2.89, 1.64, 19.99], [0.03, 1.64, 19.99], [2.94, 4.3, 19.99], [5.8, 4.3, 19.99], [2.94, 10.24, 20.07], [5.8, 10.24, 20.07], [2.89, 7.58, 20.07], [0.03, 7.58, 20.07], [1.46, 3.01, 20.83], [4.37, 2.93, 20.83], [1.46, 11.84, 21.0], [4.37, 5.98, 21.0], [0.0, 8.91, 21.77], [2.92, 8.91, 21.77], [1.46, 1.7, 22.49], [4.37, 4.24, 22.49], [1.46, 4.28, 22.52], [4.37, 1.66, 22.52], [4.37, 7.6, 22.59], [1.46, 10.22, 22.59], [4.37, 10.18, 22.62], [1.46, 7.64, 22.62], [0.0, 2.97, 23.34], [2.92, 2.97, 23.34], [4.37, 0.04, 24.11], [1.46, 5.9, 24.11], [4.37, 8.87, 24.27], [1.46, 8.95, 24.27], [2.89, 1.64, 25.04], [0.03, 1.64, 25.04], [2.94, 4.3, 25.04], [5.8, 4.3, 25.04], [2.94, 10.24, 25.12], [5.8, 10.24, 25.12], [2.89, 7.58, 25.12], [0.03, 7.58, 25.12], [1.46, 3.01, 25.88], [4.37, 2.93, 25.88], [1.46, 11.84, 26.04], [4.37, 5.98, 26.04], [0.0, 8.91, 26.82], [2.92, 8.91, 26.82], [1.46, 1.7, 27.54], [4.37, 4.25, 27.53], [1.46, 4.29, 27.54], [4.37, 1.67, 27.54], [4.37, 7.61, 27.65], [1.46, 10.21, 27.65], [4.37, 10.16, 27.66], [1.46, 7.65, 27.66], [5.83, 2.98, 28.36], [2.92, 2.98, 28.36], [4.38, 0.03, 29.12], [1.46, 5.91, 29.13], [4.37, 8.86, 29.33], [1.46, 8.95, 29.32], [2.9, 1.64, 30.03], [0.02, 1.64, 30.03], [2.94, 4.32, 30.06], [5.81, 4.32, 30.06], [2.93, 10.25, 30.09], [5.82, 10.25, 30.09], [2.9, 7.56, 30.11], [0.02, 7.56, 30.11], [1.46, 3.0, 30.89], [4.37, 2.93, 30.9], [1.46, 11.87, 30.76], [4.38, 5.98, 30.93], [1.46, 1.67, 32.49], [4.38, 4.22, 32.54], [1.46, 4.14, 32.58], [4.38, 1.71, 32.56], [5.81, 2.93, 33.45], [2.94, 2.92, 33.45], [1.46, 2.89, 58.04], [4.38, 2.9, 56.46], [3.03, 1.42, 56.5], [5.72, 1.42, 56.5], [4.38, 11.81, 56.51], [3.03, 10.32, 56.5], [5.72, 10.32, 56.5], [1.46, 2.9, 54.67], [1.46, 11.81, 54.85], [4.38, 2.89, 52.97], [3.03, 1.41, 52.97], [5.73, 1.41, 52.97], [4.38, 11.8, 52.96], [3.03, 10.32, 52.97], [5.73, 10.32, 52.97], [1.46, 2.89, 51.21], [1.46, 11.8, 51.21], [4.38, 2.89, 49.45], [3.03, 1.4, 49.45], [5.73, 1.41, 49.45], [4.38, 11.8, 49.45], [3.03, 10.31, 49.45], [5.73, 10.32, 49.45], [1.46, 2.89, 47.68], [1.46, 11.8, 47.68], [4.38, 2.89, 45.92], [3.03, 1.4, 45.92], [5.73, 1.41, 45.92], [4.38, 11.8, 45.92], [3.03, 10.31, 45.92], [5.73, 10.32, 45.92], [1.46, 2.89, 44.15], [1.46, 11.8, 44.15], [4.38, 2.89, 42.38], [3.03, 1.4, 42.39], [5.73, 1.41, 42.38], [4.38, 11.8, 42.38], [3.03, 10.31, 42.39], [5.73, 10.32, 42.38], [1.46, 2.89, 40.62], [1.46, 11.8, 40.62], [4.38, 2.89, 38.87], [3.02, 1.42, 38.84], [5.73, 1.41, 38.84], [4.38, 11.8, 38.86], [3.02, 10.32, 38.86], [5.73, 10.32, 38.86], [1.47, 2.9, 37.0], [1.47, 11.81, 37.15], [4.39, 2.93, 36.24], [2.92, 1.49, 34.87], [0.0, 1.49, 34.87], [4.37, 0.08, 35.18], [3.1, 10.42, 35.46], [5.66, 10.42, 35.46], [1.46, 11.29, 33.8], [1.46, 8.83, 58.04], [4.38, 8.84, 56.46], [3.03, 7.36, 56.5], [5.72, 7.36, 56.5], [4.38, 5.87, 56.51], [3.03, 4.38, 56.5], [5.72, 4.38, 56.5], [1.46, 8.84, 54.67], [1.46, 5.87, 54.85], [4.38, 8.83, 52.97], [3.03, 7.35, 52.97], [5.73, 7.35, 52.97], [4.38, 5.86, 52.96], [3.03, 4.38, 52.97], [5.73, 4.38, 52.97], [1.46, 8.83, 51.21], [1.46, 5.86, 51.21], [4.38, 8.83, 49.45], [3.03, 7.34, 49.45], [5.73, 7.35, 49.45], [4.38, 5.86, 49.45], [3.03, 4.37, 49.45], [5.73, 4.38, 49.45], [1.46, 8.83, 47.68], [1.46, 5.86, 47.68], [4.38, 8.83, 45.92], [3.03, 7.34, 45.92], [5.73, 7.35, 45.92], [4.38, 5.86, 45.92], [3.03, 4.37, 45.92], [5.73, 4.38, 45.92], [1.46, 8.83, 44.15], [1.46, 5.86, 44.15], [4.38, 8.83, 42.38], [3.03, 7.34, 42.39], [5.73, 7.35, 42.38], [4.38, 5.86, 42.38], [3.03, 4.37, 42.39], [5.73, 4.38, 42.38], [1.46, 8.83, 40.62], [1.46, 5.86, 40.62], [4.38, 8.83, 38.84], [3.02, 7.34, 38.8], [5.73, 7.34, 38.8], [4.38, 5.87, 38.82], [3.02, 4.37, 38.81], [5.74, 4.37, 38.82], [1.46, 8.83, 37.07], [1.46, 5.86, 37.03], [4.38, 8.87, 35.4], [3.08, 7.33, 35.33], [5.67, 7.33, 35.33], [4.38, 5.79, 35.12], [2.94, 4.35, 34.89], [5.82, 4.36, 34.89], [1.47, 6.5, 33.53]], "relaxed_positions_A": [[0.0, 8.91, 6.76], [2.92, 8.91, 6.76], [4.37, 7.62, 7.4], [1.46, 10.2, 7.4], [4.37, 10.25, 7.42], [1.46, 7.57, 7.42], [4.37, 0.11, 9.08], [1.46, 5.83, 9.07], [4.37, 8.88, 9.14], [1.46, 8.94, 9.14], [2.9, 1.63, 9.98], [0.01, 1.63, 9.98], [2.92, 4.32, 9.98], [5.82, 4.31, 9.98], [2.94, 10.24, 9.97], [5.81, 10.24, 9.97], [2.89, 7.58, 9.96], [0.02, 7.58, 9.96], [1.46, 3.02, 10.75], [4.37, 2.92, 10.75], [1.46, 11.85, 10.91], [4.37, 5.97, 10.91], [5.83, 8.91, 11.68], [2.91, 8.91, 11.68], [1.46, 1.71, 12.4], [4.37, 4.23, 12.4], [1.46, 4.27, 12.41], [4.38, 1.67, 12.41], [4.37, 7.6, 12.5], [1.46, 10.22, 12.5], [4.37, 10.18, 12.52], [1.46, 7.64, 12.51], [0.0, 2.97, 13.24], [2.92, 2.97, 13.24], [4.37, 0.04, 14.01], [1.46, 5.9, 14.01], [4.37, 8.87, 14.18], [1.46, 8.95, 14.18], [2.89, 1.64, 14.94], [0.03, 1.64, 14.94], [2.94, 4.3, 14.94], [5.8, 4.3, 14.94], [2.94, 10.24, 15.02], [5.8, 10.24, 15.02], [2.89, 7.58, 15.02], [0.03, 7.58, 15.02], [1.46, 3.01, 15.78], [4.37, 2.93, 15.78], [1.46, 11.84, 15.95], [4.37, 5.98, 15.95], [0.0, 8.91, 16.72], [2.92, 8.91, 16.72], [1.46, 1.7, 17.44], [4.37, 4.24, 17.44], [1.46, 4.28, 17.47], [4.37, 1.66, 17.47], [4.37, 7.6, 17.54], [1.46, 10.22, 17.54], [4.37, 10.18, 17.57], [1.46, 7.64, 17.57], [0.0, 2.97, 18.29], [2.92, 2.97, 18.29], [4.37, 0.04, 19.06], [1.46, 5.9, 19.06], [4.37, 8.87, 19.23], [1.46, 8.95, 19.23], [2.89, 1.64, 19.99], [0.03, 1.64, 19.99], [2.94, 4.3, 19.99], [5.8, 4.3, 19.99], [2.94, 10.24, 20.07], [5.8, 10.24, 20.07], [2.89, 7.58, 20.07], [0.03, 7.58, 20.07], [1.46, 3.01, 20.83], [4.37, 2.93, 20.83], [1.46, 11.84, 21.0], [4.37, 5.98, 21.0], [0.0, 8.91, 21.77], [2.92, 8.91, 21.77], [1.46, 1.7, 22.49], [4.37, 4.24, 22.49], [1.46, 4.28, 22.52], [4.37, 1.66, 22.52], [4.37, 7.6, 22.59], [1.46, 10.22, 22.59], [4.37, 10.18, 22.62], [1.46, 7.64, 22.62], [0.0, 2.97, 23.34], [2.92, 2.97, 23.34], [4.37, 0.04, 24.11], [1.46, 5.9, 24.11], [4.37, 8.87, 24.27], [1.46, 8.95, 24.27], [2.89, 1.64, 25.04], [0.03, 1.64, 25.04], [2.94, 4.3, 25.04], [5.8, 4.3, 25.04], [2.94, 10.24, 25.12], [5.8, 10.24, 25.12], [2.89, 7.58, 25.12], [0.03, 7.58, 25.12], [1.46, 3.01, 25.88], [4.37, 2.93, 25.88], [1.46, 11.84, 26.04], [4.37, 5.98, 26.04], [0.0, 8.91, 26.82], [2.92, 8.91, 26.82], [1.46, 1.7, 27.52], [4.37, 4.25, 27.52], [1.46, 4.29, 27.54], [4.37, 1.66, 27.55], [4.37, 7.62, 27.65], [1.46, 10.19, 27.65], [4.37, 10.14, 27.68], [1.46, 7.67, 27.68], [5.83, 2.98, 28.37], [2.92, 2.98, 28.37], [4.37, 0.04, 29.14], [1.46, 5.89, 29.14], [4.37, 8.86, 29.35], [1.46, 8.94, 29.35], [2.9, 1.63, 30.04], [0.02, 1.63, 30.04], [2.95, 4.32, 30.06], [5.8, 4.32, 30.06], [2.92, 10.24, 30.08], [5.82, 10.24, 30.08], [2.9, 7.57, 30.11], [0.01, 7.57, 30.11], [1.46, 3.0, 30.9], [4.37, 2.93, 30.93], [1.46, 11.87, 30.78], [4.37, 5.97, 30.95], [1.46, 1.66, 32.46], [4.37, 4.26, 32.53], [1.46, 4.15, 32.58], [4.37, 1.73, 32.6], [5.84, 2.94, 33.48], [2.91, 2.94, 33.48], [1.46, 2.89, 58.02], [4.37, 2.9, 56.44], [3.03, 1.42, 56.48], [5.72, 1.42, 56.48], [4.37, 11.81, 56.49], [3.03, 10.32, 56.48], [5.72, 10.32, 56.48], [1.46, 2.9, 54.65], [1.46, 11.81, 54.83], [4.37, 2.9, 52.95], [3.02, 1.41, 52.95], [5.72, 1.41, 52.95], [4.37, 11.81, 52.94], [3.02, 10.32, 52.95], [5.72, 10.32, 52.95], [1.46, 2.9, 51.19], [1.46, 11.81, 51.19], [4.37, 2.9, 49.43], [3.02, 1.4, 49.43], [5.73, 1.42, 49.43], [4.37, 11.8, 49.43], [3.02, 10.31, 49.43], [5.73, 10.33, 49.43], [1.46, 2.9, 47.66], [1.46, 11.81, 47.66], [4.37, 2.9, 45.9], [3.02, 1.4, 45.9], [5.73, 1.42, 45.9], [4.37, 11.8, 45.9], [3.02, 10.31, 45.9], [5.73, 10.33, 45.9], [1.46, 2.9, 44.13], [1.46, 11.81, 44.13], [4.37, 2.9, 42.36], [3.02, 1.4, 42.37], [5.73, 1.42, 42.36], [4.37, 11.8, 42.36], [3.02, 10.31, 42.37], [5.73, 10.33, 42.36], [1.46, 2.9, 40.6], [1.46, 11.81, 40.6], [4.38, 2.9, 38.88], [3.02, 1.41, 38.86], [5.73, 1.41, 38.86], [4.38, 11.8, 38.87], [3.03, 10.32, 38.88], [5.72, 10.32, 38.88], [1.46, 2.9, 36.95], [1.46, 11.81, 37.11], [4.38, 2.92, 36.25], [2.86, 1.56, 34.92], [0.06, 1.56, 34.92], [4.38, 0.1, 35.17], [3.07, 10.38, 35.5], [5.68, 10.38, 35.5], [1.46, 11.36, 33.89], [1.46, 8.83, 58.02], [4.37, 8.84, 56.44], [3.03, 7.36, 56.48], [5.72, 7.36, 56.48], [4.37, 5.87, 56.49], [3.03, 4.38, 56.48], [5.72, 4.38, 56.48], [1.46, 8.84, 54.65], [1.46, 5.87, 54.83], [4.37, 8.84, 52.95], [3.02, 7.35, 52.95], [5.72, 7.35, 52.95], [4.37, 5.87, 52.94], [3.02, 4.38, 52.95], [5.72, 4.38, 52.95], [1.46, 8.84, 51.19], [1.46, 5.87, 51.19], [4.37, 8.83, 49.43], [3.02, 7.34, 49.43], [5.73, 7.36, 49.43], [4.37, 5.86, 49.43], [3.02, 4.37, 49.43], [5.73, 4.39, 49.43], [1.46, 8.84, 47.66], [1.46, 5.87, 47.66], [4.37, 8.83, 45.9], [3.02, 7.34, 45.9], [5.73, 7.36, 45.9], [4.37, 5.86, 45.9], [3.02, 4.37, 45.9], [5.73, 4.39, 45.9], [1.46, 8.84, 44.13], [1.46, 5.87, 44.13], [4.37, 8.83, 42.36], [3.02, 7.34, 42.37], [5.73, 7.36, 42.36], [4.37, 5.86, 42.36], [3.02, 4.37, 42.37], [5.73, 4.39, 42.36], [1.46, 8.84, 40.6], [1.46, 5.87, 40.6], [4.38, 8.83, 38.85], [3.03, 7.35, 38.82], [5.73, 7.35, 38.82], [4.38, 5.87, 38.82], [3.02, 4.38, 38.84], [5.73, 4.38, 38.84], [1.46, 8.83, 37.02], [1.46, 5.86, 36.97], [4.38, 8.87, 35.42], [3.06, 7.34, 35.33], [5.69, 7.34, 35.33], [4.38, 5.82, 35.08], [2.94, 4.37, 34.92], [5.81, 4.37, 34.92], [1.46, 6.5, 33.57]], "largest_force_eV_per_A": 0.034}, "notes_on_the_results": {"warnings": ["Alone, the slab of CaNb₂O₄ has states deep in its gap, as a face that isn't fully reconstructed does. Its bare levels, the dipole and the work may therefore be far from a real surface's, and so may the line-up where the crystals hardly bond.", "KAuO₂'s bare levels, and so the dipole, are those of its partly filled plane, and may be far from a real surface's. So may the line-up, where the crystals hardly bond."]}, "run_times": ["structure search with the learned potential PET-MAD and D3 (252 atoms): 653 s on 16 vCPUs (Intel Xeon).", "r²SCAN+rVV10 potentials and edges of a bulk crystal in our DFT code, 2 runs (4 to 28 atoms): 5 to 12 s each on 16 vCPUs (AMD EPYC, Intel Xeon).", "HSE06 band edges of a bulk crystal in our DFT code (28 atoms): 9 s on 60 vCPUs (AMD EPYC).", "HSE06 band edges of a bulk crystal in our DFT code (4 atoms): 8 s on 16 vCPUs (Intel Xeon).", "r²SCAN+rVV10 relaxation of a slab in our DFT code, 5 runs (112 to 252 atoms): 242 to 4,054 s each on 16 vCPUs (AMD EPYC, Intel Xeon).", "r²SCAN+rVV10 single point of a slab in our DFT code, 5 runs (112 to 252 atoms): 94 to 1,282 s each on 16 vCPUs (AMD EPYC, Intel Xeon)."]}